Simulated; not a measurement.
{"formula": "MgCdSnO4", "space_group": "Imma", "property": "elastic stiffness", "method": {"name": "r²SCAN, from the stresses under strains of about 1% with the atoms relaxed, at 0 K", "program": "dft", "known_error": "In our tests of r²SCAN on semiconductors and insulators without moments, the bulk modulus was typically 6% from the measured one (167 crystals), and the shear modulus 4%, mostly too high (57)."}, "notes": ["The constants are the independent ones, in Voigt's notation, with x along a and y in the plane of a and b.", "The first three moduli are a polycrystal's, as Hill's means of Reuss's and Voigt's bounds, and they give the sound speeds and the Debye temperature. The hydrostatic bulk modulus is a single crystal's, in the limit of zero pressure. The minimum conductivity is Cahill's estimate of what vibrations alone would carry in the same solid fully disordered, at high temperature, and isn't the crystal's.", "An elastically stable crystal can still have unstable vibrations.", "The values leave out spin–orbit coupling.", "The remaining notes are on the crystal's structure and ground state.", "The gap of an oxide of Zn, Cd, In or tetravalent Sn in r²SCAN is often half the real one."], "values": {"bulk_modulus_GPa": 142, "shear_modulus_GPa": 51.8, "young_modulus_GPa": 138, "poisson_ratio": 0.34, "elastically_stable": true, "elastic_constants_GPa": {"C11": 197, "C12": 78.3, "C13": 121, "C22": 275, "C23": 120, "C33": 178, "C44": 77.6, "C55": 64.9, "C66": 31.2}, "density_g_per_cm3": 5.98, "hydrostatic_bulk_modulus_GPa": 141, "bulk_modulus_bounds_GPa": [141, 143], "shear_modulus_bounds_GPa": [46.7, 56.9], "universal_anisotropy_index": 1.1, "bulk_over_shear_modulus": 2.74, "young_moduli_along_x_y_z_GPa": [115, 195, 83.2], "linear_compressibilities_along_x_y_z_per_TPa": [2.83, 1.72, 2.55], "longitudinal_sound_speed_km_per_s": 5.94, "transverse_sound_speed_km_per_s": 2.94, "mean_sound_speed_km_per_s": 3.3, "debye_temperature_K": 422, "minimum_lattice_thermal_conductivity_W_per_m_K": 1.2}, "structure": {"cell": {"a": 6.232, "b": 6.388, "c": 8.918}, "sites": [["Mg", "4c", 0.25, 0.25, 0.25], ["Cd", "4e", 0, 0.25, 0.6409], ["Sn", "4a", 0, 0, 0], ["O", "8h", 0, 0.0324, 0.227], ["O", "8i", 0.2204, 0.25, 0.0088]], "relaxed_in": "r²SCAN", "starting_structure": "a guess, made by putting other elements into another crystal's structure, and relaxing or resizing it with learned potentials"}, "ground_state": {"method": "r²SCAN", "program": "dft", "energy_above_hull_meV_per_atom": 0, "magnetic_order": "none"}, "run_times": {"this_property": ["r²SCAN relaxation in a fixed cell for the elastic constants, 7 runs (14 atoms, 5×5×5 k-mesh): from 6 s (1 step) to 21 s (4 steps) on 16 vCPUs (Intel Xeon), summing to 98 s."]}}